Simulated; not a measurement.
{"property": "nucleation of a metal on a surface: a small cluster, flat against heaped", "metal": "Au", "atoms": 4, "substrate": "monolayer WS₂", "series": ["Au clusters on monolayer WS₂, by the number of atoms", "Clusters of 4 atoms on monolayer WS₂, by the metal", "Clusters of 4 Au atoms, by the substrate"], "slab": "It's one free-standing layer. Its cell has 48 atoms.", "method": "Plane-wave PAW DFT in our DFT code, with a dipole correction, a 2×2 k-mesh and 0.03 eV of Gaussian smearing, from which the energies are extrapolated to none. r²SCAN+rVV10 (cutoff 450 eV) chose the structures. PBEsol (420 eV) and rev-vdW-DF2 (420 eV) relaxed those again wherever they give a value, with no wider search. Each of these has its own lattice constant. HSE06+D3(BJ) (420 eV) gives single points on r²SCAN+rVV10's structures. r²SCAN+rVV10 in VASP (600 eV) gives single points on r²SCAN+rVV10's structures, for which two starts of the spins were tried. In our DFT code each final energy had a search for lower electronic states with collinear spins, which doesn't try every magnetic order. There is no spin–orbit, zero-point or thermal term, and no vibrations were calculated. The free atom is in each method's lowest state, which needn't be the real atom's.", "search": "The learned potentials PET-MAD-S v1.6.0 and PET-OMat-S v1.0.0 (with D3) and a third one relaxed 482 random, grown and altered starts, and any that split or came within 4.3 Å of its periodic image was dropped. r²SCAN+rVV10 at 450 eV on a 1×1 k-mesh shifted off Γ began to relax 14 of their low structures, and went on with 5, of which 2 had the full settings. A potential also chose some of the relaxations' steps, but every structure here ends on DFT's own forces (at most 0.06 eV/Å, or 0.08 in the other relaxed methods).", "definitions": "A cluster is heaped if an atom sits on top of others, or stands over 1.2 Å above one and clearly further from the slab, so an upright one counts. Any other is called flat, and can be tilted, puckered or even three-dimensional. Either may be a saddle. One under which a bond of the slab has parted counts apart, as reacted. Reactions, alloying and defects weren't searched for. But for their difference, the energies are of the lower of flat and heaped, and a positive binding is a gain.", "known_errors": "This method missed our own marks against measurements. In r²SCAN+rVV10, dimers' binding on metals had a median error of 47% (0.09 eV; always guessing the measured median gives 34%), too strong in 6 of 14, with the right sign in 10 of 11 changes over 0.1 eV. Lone atoms' binding, nearly all on metals, had a median error of 26% (0.53 eV; always guessing the measured median gives 15%), too strong in 21 of 26, with the right sign in 48 of 62 changes over 0.1 eV. Whether the flat cluster of six is the lower gave the observed wetting in 50 of 59 pairs, and wrongly said 'wets' in 9 and 'does not wet' in 0, while guessing that metals alone are wetted gets 50. No nitride, silica or passivated face was among these. A search of twice the effort from another seed, on 25 random pairs of this sort, ended over 0.1 eV lower for 8 of 129 structures and as much higher for 1 (by at most 1.2 eV, or 11% of that one's binding against free atoms). It found 6 forms that the first hadn't, and missed 3. With a denser mesh (and a metal one layer thicker) or a wider sheet, the binding per atom of 12 clusters of four against free atoms moved by at most 0.09 eV (2%). Heaped less flat moved by at most 0.11 eV (10% of its mean size), but for one case whose new search missed the lowest heap, by 2.0 eV.", "energies_eV": {"binding per atom, against lone adatoms": {"r²SCAN+rVV10": 1.33, "PBEsol": 1.39, "rev-vdW-DF2": 1.26, "HSE06+D3(BJ)": 1.23}, "binding of the last atom, against a lone adatom": {"r²SCAN+rVV10": 2.13, "PBEsol": 2.19, "rev-vdW-DF2": 2.03}, "energy per atom over the bulk metal": {"r²SCAN+rVV10": 1.53, "PBEsol": 1.43, "rev-vdW-DF2": 1.29}, "binding per atom, against free atoms": {"r²SCAN+rVV10": 2.29, "PBEsol": 2.3, "rev-vdW-DF2": 2.08, "HSE06+D3(BJ)": 2.12, "r²SCAN+rVV10 in VASP": 2.26}, "binding against two clusters, of 2 and 2 atoms": {"r²SCAN+rVV10": 1.26, "PBEsol": 1.24, "rev-vdW-DF2": 1.02, "HSE06+D3(BJ)": 1.09}}, "agreement_on_the_sign": {"binding per atom, against lone adatoms": "all 4 methods agree"}, "forms_not_found": {"flat": "Of the flat structures that r²SCAN+rVV10 followed, 2 became heaped."}, "structures_in_r²SCAN+rVV10": {"surface_cell_ang": [[12.68, 0.0], [6.34, 10.98]], "heaped": {"shape": "planar", "raised_atoms": 2, "distances_between_neighbours_ang": [2.52, 2.56, 2.63, 2.7], "each_atom's_nearest_in_the_slab_ang": ["S 4.80", "S 2.39", "S 4.01", "S 2.26"], "heights_over_the_clean_slab's_highest_atom_but_H_ang": [4.77, 2.19, 3.68, 2.22], "largest_move_of_a_slab_atom_but_H_ang": 0.03, "bader_charge_e": -0.11, "atoms'_Hirshfeld_moments_muB": [0.0, 0.0, 0.0, 0.0], "moment_of_the_cell_muB": 0.0, "highest_filled_and_lowest_empty_level_on_the_mesh_from_the_vacuum_eV": [-5.75, -4.14], "binding_within_the_cluster_lifted_off_and_frozen_eV": 6.58, "binding_of_that_frozen_cluster_to_the_slab_eV": 2.59, "distance_to_its_periodic_image_ang": 9.2, "atoms_from_its_middle_ang": ["Au 0.00 -1.73 1.56", "Au 0.00 2.69 -1.02", "Au 0.00 0.66 0.46", "Au 0.00 -1.62 -0.99"], "nearest_slab_atoms_ang": ["S 0.00 -1.85 -3.24", "S 0.00 3.64 -3.21", "S -1.59 0.90 -3.22", "S 1.59 0.90 -3.22"]}}, "states_in_HSE06+D3(BJ)": {"heaped": {"moment_of_the_cell_muB": 0.0, "highest_filled_and_lowest_empty_level_on_the_mesh_from_the_vacuum_eV": [-5.75, -3.89]}, "clean slab": {"band_edges_from_the_vacuum_on_a_3x3_mesh_through_Gamma_eV": [-6.12, -3.79]}}, "lone_adatom": {"binding_against_the_free_atom_eV": {"r²SCAN+rVV10": 0.96, "PBEsol": 0.91, "rev-vdW-DF2": 0.83, "HSE06+D3(BJ)": 0.89}, "in_r²SCAN+rVV10": {"each_atom's_nearest_in_the_slab_ang": ["S 2.32"], "heights_over_the_clean_slab's_highest_atom_but_H_ang": [2.29], "largest_move_of_a_slab_atom_but_H_ang": 0.03, "bader_charge_e": -0.08, "atoms'_Hirshfeld_moments_muB": [0.7], "moment_of_the_cell_muB": 1.0, "highest_filled_and_lowest_empty_level_on_the_mesh_from_the_vacuum_eV": [-5.26, -4.42]}}, "free_atom's_unpaired_electrons": {"r²SCAN+rVV10": 1.0, "PBEsol": 1.0, "rev-vdW-DF2": 1.0, "HSE06+D3(BJ)": 1.0, "r²SCAN+rVV10 in VASP": 1.0}, "bulk_metal_cohesive_energy_eV": {"r²SCAN+rVV10": 3.82, "PBEsol": 3.73, "rev-vdW-DF2": 3.37}, "clean_slab_in_r²SCAN+rVV10": {"band_edges_from_the_vacuum_on_a_3x3_mesh_through_Gamma_eV": [-5.95, -3.98]}, "other_runs": "Those of the lone adatom, the clean slab and the other references are in this pair's record of two atoms, and each smaller cluster's in its own.", "run_times": ["relaxations with a learned potential, and not DFT, 4 runs (52 atoms): 1 to 16 s each on one shared H100.", "search for a cluster's structures on the learned potential PET-MAD-S v1.6.0 (52 atoms): 218 s on 8 vCPUs (Intel Xeon).", "search for a cluster's structures on the learned potential PET-OMat-S v1.0.0 (52 atoms): 209 s on 8 vCPUs (Intel Xeon).", "r²SCAN+rVV10 points of a first look at a cluster (first steps chosen on PET-MAD-S v1.6.0, corrected to them), in our DFT code, 6 runs (52 atoms): 70 to 139 s each on 8 vCPUs (AMD EPYC, Intel Xeon).", "r²SCAN+rVV10 points of a first look at a cluster (first steps chosen on PET-OMat-S v1.0.0, corrected to them), in our DFT code, 3 runs (52 atoms): 68 to 108 s each on 8 vCPUs (AMD EPYC).", "r²SCAN+rVV10 points of a first look at a cluster, in our DFT code, 5 runs (52 atoms): 67 to 266 s each on 8 vCPUs (AMD EPYC, Intel Xeon).", "r²SCAN+rVV10 points that relax a cluster (first steps chosen on PET-MAD-S v1.6.0, corrected to them), in our DFT code (52 atoms): 91 s on 8 vCPUs (AMD EPYC).", "r²SCAN+rVV10 points that relax a cluster, in our DFT code (52 atoms): 29 s on 8 vCPUs (Intel Xeon).", "r²SCAN+rVV10 points that relax a cluster (first steps chosen on PET-OMat-S v1.0.0, corrected to them), in our DFT code (52 atoms): 103 s on 8 vCPUs (AMD EPYC).", "r²SCAN+rVV10 points that relax a cluster, with the search for lower states, in our DFT code (52 atoms): 334 s on 16 vCPUs (Intel Xeon).", "r²SCAN+rVV10 points that relax a cluster, with the search for lower states (first steps chosen on PET-MAD-S v1.6.0, corrected to them), in our DFT code (52 atoms): 312 s on 16 vCPUs (Intel Xeon).", "PBEsol points that relax a cluster, with the search for lower states, in our DFT code (52 atoms): 59 s on 16 vCPUs (Intel Xeon).", "rev-vdW-DF2 points that relax a cluster, with the search for lower states, in our DFT code (52 atoms): 60 s on 16 vCPUs (AMD EPYC).", "HSE06+D3(BJ) single point of a cluster on its slab, with the search for lower states, in our DFT code (52 atoms): 1,041 s on 32 vCPUs (AMD EPYC).", "r²SCAN+rVV10 single points of a cluster lifted off its slab, with the search for lower states, in our DFT code (4 atoms): 101 s on 8 vCPUs (AMD EPYC 9755)."]}